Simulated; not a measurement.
{"property": "segregation of a dopant, solute or vacancy to a planar fault", "host": "NiAl", "host_structure": "B2", "fault": "antiphase boundary on (1 1 2), with a shift of 1/2[1 1 -1]", "guest": "Ni on a site of Al", "series": ["Guests on sites of Al at the antiphase boundary on (1 1 2), with a shift of 1/2[1 1 -1] in B2 NiAl"], "definition": "A segregation energy is that of the cell with the guest at a site, less that with it at the reference, 12.3 Å from the fault's middle. A negative one means that the fault binds the guest.", "method": "r²SCAN, with plane waves and PAW, in a fixed periodic cell of 168 sites, in which the faults lie 25 Å apart and the guest 8.1 Å from its images. The learned potential PET-MAD, which knows no charge, relaxed 15 starts, with the guest or its neighbours pushed off each site. r²SCAN relaxed every atom, from each ideal site, keeping each start's symmetry. The plane waves faded out smoothly about a cutoff of 480 eV, with Gaussian smearing of 0.2 eV, and energies are taken to zero width. It was relaxed on 3×3×1 k-points, and its energy is on 9×7×2. The DFT code's search for lower electronic states ran on each final structure, on the coarser mesh, and included magnetic ones. PBEsol and RPBE repeated the main sites as single points on r²SCAN's structures, at 360 and 360 eV. The structures were scaled by 0.999 for PBEsol and 1.018 for RPBE, which brings the pure host to that functional's own volume. There is no spin–orbit coupling, and no vibration or temperature. Neighbours are listed out to 3.03 Å, or to 1.22 times the nearest one's distance if that is more.", "known_errors": "These segregation energies haven't been checked against measurements. Wider or longer cells, or denser k-meshes, moved the energies of ten substitutional solutes in nonmagnetic elemental metals by 0.005 eV (5%) on average, and at most by 0.02. Larger cells weren't tried in compounds. A search with three times the starts and no symmetry changed one of 13 cases drawn at random, none of them an interstitial, by over 0.01 eV. That was Ni in TiN, by 0.06, which can leave its site in several directions. A metal's expansion is an estimate, corrected by the finer mesh's stress and a guessed stiffness, and can differ by 0.05 Å from its relaxed structure's.", "segregation_energy_on_the_site_nearest_the_fault's_middle_eV": {"r2SCAN": -0.598, "PBEsol": -0.553, "RPBE": -0.524}, "agreement": "The methods agree on the sign. They span 0.074, or 13% of their mean size.", "sites": [{"height_ang": -0.64, "segregation_energy_eV": {"r2SCAN": -0.598, "PBEsol": -0.553, "RPBE": -0.524}, "r2SCAN": {"without_the_guest": {"neighbours_ang": "2 Ni at 2.422, 1 Ni at 2.462, 1 Ni at 2.471, 1 Ni at 2.496, 1 Al at 2.655, 2 Al at 2.712, 2 Ni at 2.738, 1 Al at 2.740, 2 Al at 3.000", "bader_charge_e": 1.58}, "neighbours_ang": "1 Al at 2.416, 2 Al at 2.460, 2 Ni at 2.479, 1 Ni at 2.508, 1 Ni at 2.561, 1 Ni at 2.589, 1 Al at 2.754, 2 Ni at 2.825, 1 Ni at 2.938, 2 Al at 2.982", "move_off_the_site_ang": 0.17, "bader_charge_e": -0.86, "segregation_on_the_coarser_mesh_eV": -0.591}}, {"height_ang": -1.78, "segregation_energy_eV": {"r2SCAN": -0.189, "PBEsol": -0.174, "RPBE": -0.171}, "r2SCAN": {"without_the_guest": {"neighbours_ang": "1 Ni at 2.448, 3 Ni at 2.457, 2 Ni at 2.483, 1 Ni at 2.513, 1 Al at 2.655, 2 Al at 2.797, 1 Al at 2.883, 1 Ni at 2.982, 2 Al at 3.000", "bader_charge_e": 1.8}, "neighbours_ang": "1 Al at 2.411, 2 Ni at 2.487, 1 Ni at 2.502, 3 Ni at 2.511, 1 Ni at 2.547, 2 Al at 2.800, 1 Al at 2.814, 2 Al at 2.825", "move_off_the_site_ang": 0.17, "bader_charge_e": -0.49, "segregation_on_the_coarser_mesh_eV": -0.181}}, {"height_ang": -2.92, "segregation_energy_eV": {"r2SCAN": -0.204}, "r2SCAN": {"without_the_guest": {"neighbours_ang": "1 Ni at 2.468, 4 Ni at 2.478, 2 Ni at 2.495, 1 Ni at 2.602, 1 Al at 2.740, 2 Al at 2.797, 1 Al at 2.849, 2 Al at 2.888", "bader_charge_e": 1.93}, "neighbours_ang": "1 Al at 2.486, 1 Ni at 2.495, 2 Ni at 2.511, 1 Ni at 2.530, 3 Ni at 2.538, 2 Al at 2.633, 1 Ni at 2.660, 1 Al at 2.792, 2 Al at 2.925", "move_off_the_site_ang": 0.08, "bader_charge_e": -0.42, "segregation_on_the_coarser_mesh_eV": -0.2}}, {"height_ang": -11.12, "segregation_energy_eV": {"r2SCAN": 0.003}, "r2SCAN": {"without_the_guest": {"neighbours_ang": "8 Ni at 2.481, 6 Al at 2.863", "bader_charge_e": 1.94}, "neighbours_ang": "4 Ni at 2.493, 2 Ni at 2.500, 2 Ni at 2.506, 2 Al at 2.792, 4 Al at 2.807", "move_off_the_site_ang": 0.01, "bader_charge_e": -0.22, "segregation_on_the_coarser_mesh_eV": -0.002}}, {"height_ang": -12.29, "role": "the reference", "stands_at_eV": 0.0, "r2SCAN": {"without_the_guest": {"neighbours_ang": "8 Ni at 2.481, 6 Al at 2.863", "bader_charge_e": 1.94}, "neighbours_ang": "6 Ni at 2.496, 2 Ni at 2.506, 2 Al at 2.792, 4 Al at 2.806", "move_off_the_site_ang": 0.0, "bader_charge_e": -0.22}}], "relaxation_volume_at_the_reference_from_the_cell's_pressure_r2SCAN_ang3": -3.0, "clean_fault_r2SCAN": {"energy_mJ_per_m2": 826, "expansion_along_the_normal_ang": 0.14, "volume_for_each_site_ang3": 11.81}, "perfect_crystal_r2SCAN": {"space_group": "Pm-3m (221)", "unstrained_cell_to_which_the_indices_refer": {"a_ang": 2.864, "b_ang": 2.864, "c_ang": 2.864, "alpha": 90.0, "beta": 90.0, "gamma": 90.0}, "bulk_modulus_at_fixed_shape_and_sites_GPa": 176}, "structures_r2SCAN": {"about": "The atoms are those nearest the guest, in Å from it, with z along the fault's normal.", "cell_ang": [[8.1, 0.0, 0.0], [0.0, 9.921, 0.0], [-2.025, -2.5, 24.695]], "at_a_height_of_-0.64_ang": ["Ni 0.000 0.000 0.000", "Al -0.001 -0.882 2.250", "Al 1.931 0.947 1.192", "Al -1.932 0.946 1.192", "Ni 2.027 -0.652 -1.268", "Ni -2.029 -0.653 -1.268", "Ni 0.000 2.507 -0.046", "Ni -0.002 -2.561 0.019", "Ni 0.000 0.933 -2.415", "Al -0.001 -1.519 -2.297", "Ni 2.087 -1.523 1.141", "Ni -2.090 -1.523 1.141", "Ni -0.001 1.656 2.427", "Al -1.993 1.814 -1.275", "Al 1.992 1.815 -1.275", "Al 2.017 -3.124 -1.258", "Al -2.019 -3.126 -1.258", "Ni 2.009 0.023 3.493", "Ni -2.011 0.023 3.494", "Al 4.049 -0.106 -0.102", "Al 2.029 0.114 -3.577", "Al -2.030 0.113 -3.577", "Ni 0.000 -3.349 2.422", "Al 0.000 3.401 -2.427", "Ni 2.054 3.475 1.148", "Ni -2.054 3.475 1.148"], "at_the_reference": ["Ni 0.000 0.000 0.000", "Ni -2.038 0.828 1.175", "Ni 2.038 -0.828 -1.175", "Ni -2.039 -0.828 -1.175", "Ni 2.039 0.828 1.175", "Ni -0.001 0.845 -2.350", "Ni 0.001 -0.845 2.350", "Ni 0.000 2.506 -0.004", "Ni 0.000 -2.506 0.004", "Al 0.000 -1.609 -2.281", "Al 0.000 1.609 2.281", "Al -1.984 -1.623 1.143", "Al -1.985 1.622 -1.143", "Al 1.985 -1.622 1.143", "Al 1.984 1.623 -1.143", "Al -2.029 -0.011 3.504", "Al 2.029 0.011 -3.504", "Al -2.030 0.010 -3.504", "Al 2.030 -0.010 3.504", "Al 4.050 0.000 0.000", "Al -2.031 3.309 1.166", "Al -2.031 -3.310 -1.165", "Al 2.031 3.310 1.165", "Al 2.031 -3.309 -1.166", "Al 0.000 3.322 -2.339", "Al 0.000 -3.322 2.339"]}, "run_times": ["r²SCAN relaxation of the perfect crystal, in the DFT code (2 atoms): 16 s on 8 vCPUs (AMD EPYC).", "a search of a boundary's structures on the learned potential PET-MAD (42 atoms): 54 s on 16 vCPUs (AMD EPYC).", "r²SCAN relaxation of a fault, with single points of it and of the perfect crystal, in the DFT code (42 atoms): 952 s on 16 vCPUs (AMD EPYC).", "a search of a guest's sites and forms on the learned potential PET-MAD (168 atoms): 67 s on 16 vCPUs (AMD EPYC).", "r²SCAN runs of the wide cell without a guest, in the DFT code, 2 runs (168 atoms): 627 to 805 s each on 16 vCPUs (Intel Xeon 6975P-C).", "r²SCAN relaxation and single point of a guest at one site, in the DFT code, 5 runs (168 atoms): 880 to 1,846 s each on 32 vCPUs (AMD EPYC, Intel Xeon).", "PBEsol search for the perfect crystal's volume, in the DFT code (2 atoms): 5 s on 8 vCPUs (AMD EPYC).", "PBEsol single points on r²SCAN's structures, in the DFT code, 3 runs (168 atoms): 694 to 1,371 s each on 16 vCPUs (AMD EPYC 9755, Intel Xeon).", "RPBE search for the perfect crystal's volume, in the DFT code (2 atoms): 7 s on 8 vCPUs (AMD EPYC).", "RPBE single points on r²SCAN's structures, in the DFT code (168 atoms): 856 s on 16 vCPUs (AMD EPYC 9755).", "RPBE single points on r²SCAN's structures, in the DFT code, 2 runs (168 atoms): 779 to 788 s each on 32 vCPUs (AMD EPYC 9755)."]}